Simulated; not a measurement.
{"formula": "BaGe6N8", "space_group": "Imm2", "property": "dielectric response", "method": {"name": "r²SCAN perturbation theory, at 0 K", "program": "dft", "known_error": "In our tests against measurements, in r²SCAN, electronic permittivities of main-group and closed-shell compounds were typically 4% too high (65 crystals), and static ones under 20 were 4% off (85, mostly measured at room temperature)."}, "notes": ["The indices and the reflectance, at normal incidence, hold well below the gap and above the vibrations, and the polarisability is by Clausius and Mossotti's relation. A single permittivity is a mean over directions, and the single index and the reflectance follow from the mean electronic permittivity. The principal indices are listed lowest first, and the birefringence is their spread.", "Tensors have x along a and y in the plane of a and b, and a Born tensor is that of the atom at its site's listed position, with a row for each direction of the field. An element's sites are numbered in the structure's order.", "The listed frequencies are harmonic, at Γ and transverse, with each degenerate set given once. Stability away from Γ wasn't calculated.", "The static permittivity is for a cell that keeps its shape, so it leaves out any part from a piezoelectric strain.", "The remaining notes are on the crystal's structure and ground state.", "The gap in r²SCAN is typically 20 to 30% too narrow, by our tests."], "caution": "Some of these results are doubtful; see the notes after them.", "structure": {"cell": {"a": 8.325, "b": 9.773, "c": 5.105}, "sites": [["Ba", "2a", 0, 0, 0], ["Ge", "4d", 0, 0.3748, 0.4695], ["Ge", "8e", 0.2038, 0.3406, 0.9787], ["N", "4c", 0.2018, 0, 0.5572], ["N", "4d", 0, 0.3113, 0.1279], ["N", "8e", 0.185, 0.3061, 0.622]], "relaxed_in": "r²SCAN", "starting_structure": "a guess, made by putting other elements into another crystal's structure, and relaxing or resizing it with learned potentials"}, "values": {"static_permittivity": 13.5, "electronic_permittivity": 5.12, "ionic_permittivity": 8.34, "refractive_index": 2.26, "principal_refractive_indices": [2.234, 2.258, 2.299], "birefringence": 0.065, "reflectance_below_the_gap": 0.15, "electronic_polarisability_Å3_per_formula_unit": 28.7, "static_permittivity_tensor": [[14.3, 0, 0], [0, 12.9, 0], [0, 0, 13.2]], "electronic_permittivity_tensor": [[4.99, 0, 0], [0, 5.28, 0], [0, 0, 5.1]], "born_charges_e": [{"site": "Ba", "mean": 2.84, "tensor": [[3.07, 0, 0], [0, 2.64, 0], [0, 0, 2.8]]}, {"site": "Ge1", "mean": 2.68, "tensor": [[2.96, 0, 0], [0, 2.43, -0.32], [0, -0.25, 2.64]]}, {"site": "Ge2", "mean": 3.27, "tensor": [[3.01, -0.37, 0], [-0.12, 3.51, 0.15], [-0.15, -0.08, 3.28]]}, {"site": "N1", "mean": -2.49, "tensor": [[-2.06, 0, 0.16], [0, -3.32, 0], [0.03, 0, -2.09]]}, {"site": "N2", "mean": -2.68, "tensor": [[-3.2, 0, 0], [0, -2.08, -0.36], [0, -0.32, -2.75]]}, {"site": "N3", "mean": -2.73, "tensor": [[-2.63, 0.9, -0.13], [0.89, -2.69, -0.39], [-0.24, -0.19, -2.88]]}], "infrared_active_frequencies_cm-1": [71, 76, 78, 169, 173, 189, 208, 218, 225, 279, 280, 282, 286, 298, 320, 339, 353, 356, 388, 410, 417, 568, 593, 681, 695, 716, 763, 791, 792, 806, 821, 828, 887], "permittivity_that_each_adds": [1.71, 1.17, 0.92, 0.24, 0.27, 0.0, 0.24, 0.14, 0.05, 0.23, 0.08, 0.22, 0.0, 0.06, 0.0, 0.2, 0.19, 0.22, 0.05, 0.4, 0.03, 0.18, 0.05, 0.19, 0.58, 0.57, 0.02, 0.24, 0.0, 0.01, 0.0, 0.0, 0.08], "other_optical_frequencies_cm-1": [171, 190, 206, 224, 323, 719, 732, 810, 911], "highest_polar_longitudinal_frequency_cm-1": 933}, "ground_state": {"method": "r²SCAN", "program": "dft", "energy_above_hull_meV_per_atom": 0, "magnetic_order": "none"}, "notes_on_the_results": {"notes": ["The k-mesh may be coarse for the vibrations. It wasn't refined further, since a small error in their forces would change the static permittivity by under 4%.", "Of the 8.34 that the ions add to the mean permittivity, 1.71 comes from the vibration at 71 cm⁻¹ (kinetic energy 77% Ba and 15% Ge), 1.17 from that at 76 cm⁻¹ (79% Ba and 15% Ge) and 0.92 from that at 78 cm⁻¹ (78% Ba and 17% Ge). The polar vibrations' mean frequency, weighted by what each adds and taken over inverse squares, is 106 cm⁻¹.", "The lowest optical vibration's kinetic energy is 77% Ba and 15% Ge, and the highest one's 93% N."]}, "run_times": {"this_property": ["r²SCAN DFPT Γ-point phonons, permittivity and Born charges with their ground state (15 atoms, 45 k-points, further k-points of its own for the field's response): 33 s on 16 vCPUs (AMD EPYC)."]}}